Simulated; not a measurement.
{"formula": "La4NiSn3", "space_group": "Pmm2", "property": "magnetic ground state among collinear orders", "method": {"name": "r²SCAN", "program": "dft", "known_error": "On metals with no moment on V to Ni or in an f shell in our tests, it told rightly whether a magnet has a net moment or is an antiferromagnet in 4 of 7, gave moments to 7 of 18 that have no magnetic order, and made weak magnets' moments several times too large. Its competing phases and elements may have used any of our builds. Put on one zero, their energies agreed within 0.13 meV per atom in nine of ten, but about one magnetic run in fifty ended in another state."}, "notes": ["The moments are spins alone, and a site's is that within a sphere whose radius is about 0.4 of its atom's shortest bond.", "A label such as La1 counts that element's sites, in the structure's order.", "The polarisation is averaged over about 0.1 eV.", "The values leave out spin–orbit coupling."], "caution": "Some of these results are doubtful; see the notes after them.", "structure": {"cell": {"a": 4.526, "b": 4.626, "c": 11.571}, "sites": [["La", "1a", 0, 0, 0], ["La", "1b", 0, 0.5, 0.4576], ["La", "1c", 0.5, 0, 0.6957], ["La", "1d", 0.5, 0.5, 0.2044], ["Ni", "1a", 0, 0, 0.2732], ["Sn", "1b", 0, 0.5, 0.7512], ["Sn", "1c", 0.5, 0, 0.4041], ["Sn", "1d", 0.5, 0.5, 0.9249]], "relaxed_in": "r²SCAN", "starting_structure": "a guess, made by putting other elements into a known structure and scaling its cell"}, "values": {"magnetic_order": "ferrimagnetic", "kind_of_order_is_decided_in_this_method": false, "net_moment_μB_per_formula_unit": 0.02, "magnetisation_T": 0.001, "site_moments_μB": {"La1": -0.07, "La2": 0.06, "La3": 0.08, "La4": -0.04}, "spin_polarisation_at_fermi_level_percent": 10, "list_of_orders": [{"order": "weak moments", "energy_meV_per_magnetic_atom": 0}, {"order": "no moments", "energy_meV_per_magnetic_atom": 3.4}]}, "ground_state": {"method": "r²SCAN", "program": "dft", "energy_above_hull_meV_per_atom": 135}, "notes_on_the_results": {"notes": ["By their coarse meshes of k-points, the list's energies can be several meV off.", "The crystal's relaxation moved far from the starting structure.", "The magnetic order is undecided, since the lowest states are too close to rank with confidence. The values are for one of them. Spins are opposed in all of the La2–La4 pairs at 3.70 Å and in none of the La1–La4 pairs at 4.01 Å. DFT often gives a metal weak moments that the real one lacks, so this one's may not be real.", "This is the lowest state found from nine collinear starts. The list's distances and energies, per La, are from rougher runs with fewer k-points, on the structure relaxed from parallel spins. With the two compared states relaxed and with the full k-points, the best other state whose large spins aren't parallel, which has no moments, lies 2.5 meV per La higher."]}}